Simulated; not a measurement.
{"series": "Adsorption of Ru(chd)(CO)3 on metals with adsorbed O", "what_changes": "the metal, with its usual cover of O", "about": "These values are gathered from the members' own records, and the series may have further members that aren't given here. A pair of members is compared in the methods that have both. The methods disagree on it if two put it in opposite orders, each by more than any stated margin, and it's otherwise too close to tell if one is within that margin. Signs are counted likewise. A percentage is null where the mean size is within the margin. Agreement between methods doesn't show that they're right.", "quantities": [{"quantity": "adsorption energy, in eV", "methods_and_checks": ["Plane-wave PAW DFT, with one adsorbate in a periodic slab's cell. A learned potential proposed the poses, r²SCAN+rVV10 relaxed the best, and the other functionals took its lowest structure, which they relaxed again on metals and left as it was elsewhere, so another form may be lower in them. Each value is for the lowest structure found in which the adsorbate stays whole, counted from the clean slab and the free adsorbate, and is negative for binding. A member that reacted in every start, or in effect in its lowest structure, is missing. Reactions weren't searched for and no barrier was calculated, so a member with no remark on a lower product may be only metastable too. Members can also differ in their cell, as each one's coverage shows, and unlike surfaces in their slab's thickness and in how fully they're ended."], "members": [{"member": "Mo(110), with half a layer of O in threefold hollows (2×1)", "note": "0.9 per nm²; C bonded to the surface's Mo at 2.13 Å, with 4 Mo–O bonds of the slab opened; its class is unchecked against measurements", "r²SCAN+rVV10": -2.3, "rev-vdW-DF2": -1.93, "vdW-DF2": -0.6}, {"member": "Ru(0001), with a quarter layer of O in hcp hollows (2×2)", "note": "1.0 per nm²; Ru bonded to the surface's Ru at 2.72 Å; its class is unchecked against measurements", "r²SCAN+rVV10": -3.8, "rev-vdW-DF2": -3.28, "vdW-DF2": -0.82}, {"member": "W(110), with half a layer of O in threefold hollows (2×1)", "note": "0.9 per nm²; C bonded to the surface's W at 2.10 Å, with 2 W–O bonds of the slab opened; its class is unchecked against measurements", "r²SCAN+rVV10": -2.66, "rev-vdW-DF2": -2.2, "vdW-DF2": -0.38}], "agreement": {"margin": 0.05, "all methods": {"on_each_member's_sign": {"agree": 3, "disagree": 0}, "on_each_pair's_order": {"agree": 2, "disagree": 1}}, "rev-vdW-DF2 against r²SCAN+rVV10": {"on_each_member's_sign": {"agree": 3, "disagree": 0}, "on_each_pair's_order": {"agree": 3, "disagree": 0}, "mean_difference": 0.45, "mean_absolute_difference_as_percent_of_the_mean_size": 15.4, "mean_absolute_difference_in_changes_between_members_as_percent_of_their_mean_size": 10.0}, "vdW-DF2 against r²SCAN+rVV10": {"on_each_member's_sign": {"agree": 3, "disagree": 0}, "on_each_pair's_order": {"agree": 2, "disagree": 1}, "mean_difference": 2.32, "mean_absolute_difference_as_percent_of_the_mean_size": 79.5, "mean_absolute_difference_in_changes_between_members_as_percent_of_their_mean_size": 85.3}}}]}